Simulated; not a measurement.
{"formula": "Au(SeO3)Br", "space_group": "P-1", "property": "Bader charges", "method": {"name": "r²SCAN+rVV10, with Bader's analysis of the density", "program": "our DFT code", "known_error": "In our tests on over 100 crystals, our DFT code's and VASP's mean charges of an element differed by 0.01 e in the median, and by about 0.3 e at most, in perchlorates, where our DFT code's match a calculation with all the electrons."}, "notes": ["Sites are numbered by element in the order of the structure's list, and are given only where an element's atoms differ by 0.05 e or more.", "A Bader charge is not an oxidation state: in a salt it's usually smaller, and in an alloy it also counts how the atoms share the space.", "Our own script averages the atoms' charges, and gives any maximum of the density on a bond between two like atoms of a non-metal or metalloid to those atoms.", "The values leave out spin–orbit coupling.", "The remaining notes are on the crystal's structure and ground state.", "In our tests on compounds of Rh, Ir, Pd, Pt or Au with oxygen or a halogen, the gap in r²SCAN+rVV10 was typically 30 to 50% narrower than HSE06's, which may itself be too wide."], "values": {"mean_charges_e": {"Au": 1.09, "Se": 2.08, "Br": -0.27, "O": -0.97}, "charges_of_unlike_sites_e": {"Au1": 1.31, "Au2": 0.89, "Au3": 1.08}, "mean_basin_volumes_Å3": {"Au": 18.4, "Se": 15.7, "Br": 34.0, "O": 13.7}}, "structure": {"cell": {"a": 4.237, "b": 9.807, "c": 10.668, "alpha": 82.11, "beta": 88.76, "gamma": 86.96}, "sites": [["Au", "1a", 0, 0, 0], ["Au", "1b", 0, 0, 0.5], ["Au", "2i", 0.007, 0.5843, 0.1813], ["Se", "2i", 0.2099, 0.7118, 0.899], ["Se", "2i", 0.3024, 0.1278, 0.7336], ["Br", "2i", 0.2906, 0.206, 0.4326], ["Br", "2i", 0.3554, 0.4938, 0.6514], ["O", "2i", 0.0273, 0.7686, 0.2385], ["O", "2i", 0.0774, 0.4006, 0.1238], ["O", "2i", 0.0842, 1.0028, 0.6829], ["O", "2i", 0.0918, 0.171, 0.0701], ["O", "2i", 0.3397, 0.6496, 0.0474], ["O", "2i", 0.3683, 0.0403, 0.8821]], "relaxed_in": "r²SCAN+rVV10", "starting_structure": "a guess, made by putting other elements into another crystal's structure, and relaxing or resizing it with learned potentials"}, "ground_state": {"method": "r²SCAN+rVV10", "program": "our DFT code", "energy_above_hull_meV_per_atom": 0, "magnetic_order": "none"}, "run_times": {"this_property": ["Our DFT code, r²SCAN+rVV10 single point with Bader charges (24 atoms, 96 k-points): 52 s on 16 vCPUs (Intel Xeon)."]}}